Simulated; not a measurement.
{"material": "amorphous Si₄₂Al₂₉Ta₂₉ oxynitride with 29% N", "family": "silicate, aluminate and oxynitride glasses", "design": {"Al": 29, "Mg": 0, "Sr": 0, "La": 0, "Y": 0, "Sc": 0, "Ta": 29, "Ti": 0, "nitrogen": 29}, "nominal_atomic_percent": {"Si": 15.29, "Al": 10.56, "Ta": 10.56, "O": 45.15, "N": 18.44}, "method": "One small cell of this glass, which a learned potential quenched from the melt. r²SCAN in the DFT code relaxed the atoms without spin, in a cell whose volume the potential had set, and HSE06 was run on the result. A gap lies between a cell's highest filled and lowest empty levels at Γ, so tail and defect states count. The formation energy is from the elements' crystals and O₂ and N₂ molecules, with no correction. The quench is many orders of magnitude faster than any real melt's, and the glass has no hydrogen or pores, so a deposited film may be denser or lighter. This composition may crystallise, unmix or lose nitrogen when it is really melted.", "check_against_measurements": "None of these values has been checked against measurements.", "atoms_in_the_cell": {"Al": 8, "N": 15, "O": 36, "Si": 12, "Ta": 9}, "shows_crystalline_order": false, "formation_energy_ev_per_atom": -2.338, "r2scan_gap_ev": 2.886, "hse06_gap_ev": 3.859, "relaxation": {"converged": true, "steps": 11, "energy_change_ev": -0.229, "largest_force_left_ev_per_angstrom": 0.04}, "structure_from_the_learned_potential": {"cubic_cell_side_angstrom": 10.256, "positions_angstrom": {"Al": [[1.766, 7.227, 7.268], [0.455, 1.86, 0.177], [3.813, 5.419, 7.457], [2.728, 2.708, 7.286], [7.759, 3.438, 0.244], [3.323, 7.14, 9.996], [9.653, 6.016, 6.605], [7.883, 0.582, 0.78]], "N": [[6.819, 0.109, 9.534], [5.903, 7.669, 3.161], [3.35, 3.952, 8.466], [0.458, 7.369, 5.741], [3.772, 2.094, 3.076], [6.28, 1.48, 4.921], [3.862, 2.783, 5.785], [7.739, 5.953, 3.499], [3.472, 9.567, 2.437], [0.376, 0.368, 6.416], [4.611, 6.705, 1.074], [1.87, 1.157, 1.379], [4.171, 1.03, 0.374], [0.977, 3.629, 10.119], [9.923, 4.731, 5.311]], "O": [[8.396, 8.431, 4.435], [3.707, 0.209, 5.136], [0.149, 5.434, 2.986], [7.645, 9.997, 6.878], [3.281, 6.903, 8.284], [2.193, 5.776, 0.065], [6.333, 8.045, 8.096], [5.209, 0.992, 7.314], [2.783, 8.755, 0.078], [5.508, 5.581, 7.337], [1.049, 3.041, 6.899], [8.91, 2.049, 0.51], [1.585, 8.833, 7.848], [6.445, 2.864, 9.495], [1.018, 9.505, 3.817], [6.831, 1.438, 1.958], [8.687, 4.738, 9.844], [8.387, 3.369, 3.599], [8.71, 8.559, 8.962], [8.855, 0.679, 4.694], [8.407, 2.304, 6.499], [0.477, 6.039, 8.057], [2.608, 7.023, 3.592], [10.084, 7.106, 0.456], [2.596, 4.399, 3.979], [6.802, 4.238, 1.551], [2.556, 5.885, 6.195], [5.3, 4.041, 3.777], [1.118, 1.928, 4.191], [0.427, 0.662, 9.178], [6.356, 7.32, 5.623], [7.52, 7.159, 0.668], [3.497, 3.658, 0.929], [8.786, 9.428, 1.204], [2.625, 1.061, 7.873], [8.086, 6.228, 7.202]], "Si": [[7.683, 0.997, 5.813], [2.589, 4.184, 9.937], [2.973, 10.11, 0.874], [7.375, 9.273, 8.337], [7.184, 7.372, 4.259], [3.351, 2.149, 1.44], [6.576, 6.736, 7.118], [8.821, 8.121, 0.286], [4.755, 1.329, 5.776], [1.269, 0.142, 7.897], [3.828, 3.398, 4.203], [9.06, 4.903, 3.811]], "Ta": [[0.148, 5.417, 9.84], [6.626, 2.698, 3.305], [10.206, 2.206, 5.691], [2.475, 0.566, 3.703], [4.07, 7.758, 2.651], [1.421, 5.787, 4.498], [10.035, 9.184, 5.151], [5.432, 1.372, 9.166], [6.452, 6.177, 1.787]]}}, "structure_relaxed_by_dft": {"cubic_cell_side_angstrom": 10.256, "positions_angstrom": {"Al": [[1.796, 7.215, 7.26], [0.444, 1.857, 0.151], [3.834, 5.381, 7.464], [2.726, 2.688, 7.296], [7.753, 3.449, 0.212], [3.337, 7.137, 9.982], [9.651, 6.0, 6.582], [7.856, 0.599, 0.8]], "N": [[6.81, 0.128, 9.537], [5.902, 7.65, 3.161], [3.349, 3.927, 8.472], [0.482, 7.357, 5.723], [3.747, 2.085, 3.083], [6.291, 1.483, 4.942], [3.858, 2.797, 5.784], [7.719, 5.961, 3.521], [3.491, 9.612, 2.425], [0.382, 0.356, 6.405], [4.621, 6.736, 1.083], [1.858, 1.159, 1.355], [4.157, 1.049, 0.347], [0.95, 3.63, 10.077], [9.92, 4.691, 5.322]], "O": [[8.382, 8.398, 4.519], [3.705, 0.232, 5.127], [0.136, 5.464, 3.005], [7.632, 9.983, 6.887], [3.324, 6.897, 8.262], [2.191, 5.781, 0.033], [6.314, 8.034, 8.116], [5.217, 1.017, 7.315], [2.783, 8.751, 0.061], [5.54, 5.536, 7.381], [1.045, 2.979, 6.902], [8.885, 2.055, 0.498], [1.559, 8.801, 7.879], [6.391, 2.896, 9.517], [0.998, 9.489, 3.786], [6.802, 1.461, 1.968], [8.701, 4.752, 9.812], [8.415, 3.371, 3.59], [8.694, 8.579, 8.977], [8.857, 0.66, 4.687], [8.414, 2.278, 6.51], [0.485, 6.006, 8.038], [2.634, 7.056, 3.587], [10.108, 7.14, 0.454], [2.603, 4.416, 3.977], [6.866, 4.262, 1.555], [2.553, 5.83, 6.2], [5.32, 3.991, 3.761], [1.139, 1.922, 4.19], [0.425, 0.641, 9.174], [6.267, 7.307, 5.642], [7.548, 7.154, 0.671], [3.454, 3.672, 0.947], [8.768, 9.443, 1.22], [2.632, 1.037, 7.866], [8.092, 6.289, 7.17]], "Si": [[7.71, 0.975, 5.821], [2.569, 4.179, 9.929], [2.972, 10.114, 0.854], [7.35, 9.265, 8.345], [7.151, 7.378, 4.307], [3.342, 2.152, 1.44], [6.554, 6.732, 7.129], [8.849, 8.141, 0.288], [4.759, 1.352, 5.783], [1.272, 0.121, 7.891], [3.821, 3.389, 4.196], [9.064, 4.923, 3.846]], "Ta": [[0.143, 5.437, 9.822], [6.67, 2.68, 3.354], [10.192, 2.252, 5.672], [2.467, 0.574, 3.708], [4.088, 7.794, 2.615], [1.452, 5.824, 4.476], [10.059, 9.172, 5.147], [5.428, 1.392, 9.162], [6.496, 6.171, 1.803]]}}, "run_times": ["a learned potential's quench at 7 K/ps in LAMMPS, 4 melts to a run, 4 runs (398 to 401 atoms): 2,857 to 3,459 s each on 4 vCPUs (AMD EPYC, Intel Xeon).", "a learned potential's quench of 6 small cells in LAMMPS (77 atoms): 323 s on 4 vCPUs (AMD EPYC).", "r²SCAN relaxation, 6 runs (77 to 82 atoms): 41 to 107 s each on 16 vCPUs (AMD EPYC, Intel Xeon).", "r²SCAN single point, 6 runs (77 to 82 atoms): 6 to 21 s each on 16 vCPUs (AMD EPYC, Intel Xeon).", "HSE06 single point, 6 runs (77 to 82 atoms): 13 to 45 s each on 16 vCPUs (AMD EPYC, Intel Xeon)."]}